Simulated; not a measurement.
{"material": "P6₃/mmc Tc(0001) on P-3m1 La₂O₂S(0001)", "family": "metals on semiconductors and insulators", "design": {"substrate": "La2O2S", "film": "Tc", "fit": 1}, "method": "One abrupt interface between two stoichiometric slabs in vacuum, at 0 K, with the film strained to the substrate. Indices are on the axes of each space group's standard setting. Each crystal was relaxed beforehand in r²SCAN+rVV10 in VASP. The learned potential PET-MAD ranked its faces and endings, and with D3 chose the arrangement, and but for magnetic metals and some other magnets set the film's thinning and inner displacements and each slab's far face, which DFT holds as they are. r²SCAN+rVV10 in our DFT code (PAW, 480 eV, dipole correction) relaxed up to 6 Å on each side of the interface, and the same atoms of each slab alone, for up to three pairs of endings. The values are those of the pair with the highest work of separation less the cost of its two cuts, which is the potential's less what the bare slabs gain in DFT. Band edges are those of the unstrained bulk crystals in HSE06, plus any spin–orbit shift from r²SCAN in VASP, lined up by the atoms' potentials in each slab's middle, and followed to the interface along any field there.", "check_against_measurements": {"summary": "The barriers were compared with published measurements on 249 pairs, whatever face was measured and with a pair's two barriers related by its measured gap, and were 0.45 eV off for electrons and 0.53 for holes (root mean square), with the largest misses on wide gaps. Their differences between two substrates under one metal beat predicting none, though for electrons only narrowly without the gaps of over 5 eV, but those between two metals on one substrate didn't: they were 0.44 eV off against 0.38, though 70% of those measured at 0.2 eV or more had the right sign. The works were compared with those of 62 pairs, mostly from liquid drops on ceramics or glass and then raised by 28% (the median by which the solid metals' calculated surface energies exceed their liquids' measured surface tensions), and were 0.76 J/m² too high on average, most of all on nitrides, SiC and diamond, and their differences were worse than predicting none (1.04 against 0.54 J/m²). The dipole is unchecked. Where two metals' barriers were calculated to differ by 0.65 eV or more, the measured difference was typically a third of that, so a ranking of metals is the calculation's, and may not hold in real contacts. The 25 electron barriers that were calculated at 0.6 eV or less, with 1.5 eV or more for holes, were 0.5 eV too low on average. About a fifth of the library was added after this comparison: most of its magnets, ordered alloys and semimetals, every crystal of over 24 atoms, and those with Pr, Nd or a noble gas. Eleven electron barriers with those metals, seven of them Cr's, were then 0.77 eV off, or 0.43 without Cr on BN, which was 2.2 eV too low. Three more were stopped unfinished.", "properties": {"electron barrier": {"bar": "missed, with an error in a change of substrate of 0.63 eV, against a bar of 0.40 and 1.31 for predicting no change", "least_change_taken_as_resolved": "0.65 eV"}, "hole barrier": {"bar": "missed, with an error in a change of substrate of 0.80 eV, against a bar of 0.40 and 1.71 for predicting no change", "least_change_taken_as_resolved": "0.8 eV"}}, "failed": {"a barrier's change between two metals on one substrate": "an error of 0.44 eV, against a bar of 0.40 and 0.38 for predicting no change", "work of separation": "an error in a change of 1.04 J/m², against a bar of 0.45 and 0.54 for predicting no change"}}, "known_limit": "Against measurements of liquid metals on crystals with a gap, this method's works of separation did worse than predicting no change. They are those of ideal, clean faces, and can be many times the measured ones, above all on diamond, SiC and nitrides.", "warnings": ["Nothing tests how far the two crystals would react in time, or whether this interface could be grown. Other faces, endings or oxygen contents can give very different values."], "substrate": {"formula": "La2O2S", "space_group": "P-3m1", "lattice_lengths_A": [4.042, 4.042, 6.931], "face": "(0001)", "cells_in_the_ending": 1, "outer_planes_before_relaxing": "O, La at 0.6 Å, S at 2.6 Å", "on_the_relaxed_bare_face": "each element's outermost atom lies at a depth of 0.0 Å for O, 0.6 Å for La and 2.5 Å for S", "hse06_gap_eV": 4.08, "r2scan_rvv10_gap_without_spin_orbit_coupling_eV": 3.34, "spin_orbit_coupling_included": true, "bare_ionisation_energy_eV": 5.58, "bare_electron_affinity_eV": 1.49}, "film": {"formula": "Tc", "space_group": "P6_3/mmc", "lattice_lengths_A": [2.733, 2.733, 4.377], "face": "(0001)", "cells_in_the_ending": 1, "outer_planes_before_relaxing": "Tc, Tc at 2.2 Å", "note": "The lattice lengths are the unstrained crystal's, and the bare levels the strained film's.", "bare_work_function_eV": 4.82}, "fit": "9 cells of Tc(0001) on 4 of La₂O₂S(0001), with [1-210] along [11-20], in 56.6 Å² and 114 atoms; the film is strained by −1.4% and −1.4% in the plane and +1.1% along its normal", "values": {"electron_barrier_eV": 1.11, "hole_barrier_eV": 2.97, "work_of_separation_J_per_m2": 1.44, "shortest_distance_across_A": 2.19, "interface_dipole_eV": 2.22}, "standard_errors": {}, "definitions": {"electron_barrier_eV": "The substrate's conduction edge less the Fermi level.", "hole_barrier_eV": "The Fermi level less the substrate's valence edge.", "work_of_separation_J_per_m2": "The energy to part the interface into two relaxed slabs, with the film still strained.", "shortest_distance_across_A": "The shortest distance between an atom of the substrate and one of the film.", "interface_dipole_eV": "How far joining raises the film's levels against the substrate's, from where a common vacuum level puts them."}, "search": ["the learned potential PET-MAD, with D3's dispersion, relaxed 32 placings, and has a work of separation of 1.81 J/m² for this one", "La₂O₂S ends, before relaxing and in one cell of its face, in O, La at 0.6 Å, S at 2.6 Å", "Tc ends, before relaxing and in one cell of its face, in Tc, Tc at 2.2 Å"], "other_endings": [], "bonding": "shortest distance across 2.19 Å (Tc–O, the film's atom first); contacts within 1.17 times their covalent radii and 0.7 Å of both atoms' shortest: Tc–O 12.4 per nm² at 2.19–2.36 Å, Tc–La 7.1 per nm² at 2.83–3.77 Å", "structure": {"cell_A": [[8.085, 0.0, 0.0], [-4.042, 7.002, 0.0], [0.0, 0.0, 46.08]], "symbols": "O La S La O O La S La O O La S La O O La S La O O La S La O O La S La O O La S La O O La S La O O La S La O O La S La O O La S La O O La S La O Tc Tc Tc Tc Tc Tc Tc Tc Tc Tc Tc Tc Tc Tc Tc Tc Tc Tc Tc Tc Tc Tc Tc Tc Tc Tc Tc Tc Tc Tc Tc Tc Tc Tc Tc Tc Tc Tc Tc Tc Tc Tc Tc Tc Tc Tc Tc Tc Tc Tc Tc Tc Tc Tc", "substrate_atoms": 60, "positions_from_the_learned_potential_A": [[-0.01, 2.33, 7.05], [2.02, 1.16, 7.62], [8.08, 0.0, 9.58], [-0.01, 2.33, 11.54], [2.02, 1.17, 12.17], [-0.0, 2.33, 13.95], [2.02, 1.17, 14.59], [0.0, 0.0, 16.53], [-0.0, 2.33, 18.47], [2.02, 1.17, 19.1], [-0.0, 2.33, 20.88], [2.02, 1.17, 21.49], [3.99, 6.97, 23.47], [0.03, 2.32, 25.31], [2.02, 1.17, 25.83], [-2.03, 5.83, 7.05], [-0.01, 4.66, 7.62], [6.06, 3.5, 9.58], [-2.03, 5.83, 11.54], [-0.0, 4.67, 12.17], [-2.02, 5.83, 13.95], [-0.0, 4.67, 14.59], [6.06, 3.5, 16.53], [-2.02, 5.83, 18.47], [-0.0, 4.67, 19.1], [-2.02, 5.83, 20.88], [0.0, 4.67, 21.49], [-2.02, 3.5, 23.44], [-2.02, 5.86, 25.31], [-0.04, 4.64, 26.21], [4.04, 2.33, 7.05], [6.06, 1.16, 7.62], [4.04, 0.0, 9.58], [4.04, 2.33, 11.54], [6.06, 1.17, 12.17], [4.04, 2.33, 13.95], [6.06, 1.17, 14.59], [4.04, -0.0, 16.53], [4.04, 2.33, 18.47], [6.06, 1.17, 19.1], [4.04, 2.33, 20.88], [6.06, 1.16, 21.49], [0.05, 6.97, 23.47], [4.02, 2.32, 25.31], [6.07, 1.21, 26.21], [2.02, 5.83, 7.05], [4.04, 4.66, 7.62], [2.02, 3.5, 9.58], [2.01, 5.83, 11.54], [4.04, 4.67, 12.17], [2.02, 5.83, 13.95], [4.04, 4.67, 14.59], [2.02, 3.5, 16.53], [2.02, 5.83, 18.47], [4.04, 4.67, 19.1], [2.02, 5.83, 20.88], [4.04, 4.67, 21.49], [2.02, 3.57, 23.47], [2.02, 5.83, 25.52], [4.09, 4.64, 26.21], [-0.67, 2.72, 39.03], [7.41, 1.17, 36.9], [-0.67, 2.72, 34.68], [-0.66, 1.16, 32.52], [-0.64, 2.71, 30.22], [7.36, 1.15, 28.11], [0.67, 5.05, 39.03], [0.67, 3.5, 36.9], [0.67, 5.05, 34.68], [0.68, 3.48, 32.52], [0.63, 5.03, 30.34], [0.66, 3.56, 28.11], [6.06, 0.39, 39.03], [2.02, 5.83, 36.9], [6.06, 0.38, 34.68], [2.02, 5.83, 32.49], [6.07, 0.44, 30.33], [2.03, 5.83, 28.42], [2.02, 2.72, 39.03], [2.02, 1.17, 36.9], [2.02, 2.72, 34.68], [2.02, 1.16, 32.51], [2.02, 2.69, 30.18], [2.03, 1.17, 27.94], [3.37, 5.05, 39.03], [3.37, 3.5, 36.9], [3.37, 5.05, 34.68], [3.37, 3.48, 32.52], [3.42, 5.03, 30.33], [3.39, 3.56, 28.11], [0.67, 0.39, 39.03], [4.71, 5.83, 36.9], [0.67, 0.38, 34.68], [-3.36, 5.84, 32.52], [0.71, 0.41, 30.18], [4.68, 5.79, 28.11], [4.72, 2.72, 39.03], [4.71, 1.17, 36.9], [4.72, 2.72, 34.68], [4.7, 1.16, 32.52], [4.69, 2.7, 30.22], [4.78, 1.15, 28.11], [-2.02, 5.05, 39.03], [6.06, 3.5, 36.9], [-2.02, 5.05, 34.68], [6.06, 3.49, 32.49], [-2.02, 5.09, 30.22], [-2.02, 3.5, 28.26], [3.37, 0.39, 39.03], [-0.68, 5.83, 36.9], [3.37, 0.38, 34.68], [-0.68, 5.84, 32.52], [3.34, 0.41, 30.18], [-0.63, 5.79, 28.11]], "relaxed_positions_A": [[-0.01, 2.33, 7.05], [2.02, 1.16, 7.62], [8.08, 0.0, 9.58], [-0.01, 2.33, 11.54], [2.02, 1.17, 12.17], [0.0, 2.33, 13.95], [2.02, 1.17, 14.59], [0.0, 0.0, 16.53], [0.0, 2.33, 18.47], [2.02, 1.17, 19.1], [0.0, 2.33, 20.88], [2.02, 1.17, 21.52], [3.99, 6.97, 23.47], [0.02, 2.32, 25.34], [2.03, 1.16, 25.79], [-2.03, 5.83, 7.05], [-0.01, 4.66, 7.62], [6.06, 3.5, 9.58], [-2.03, 5.83, 11.54], [0.0, 4.67, 12.17], [-2.02, 5.83, 13.95], [0.0, 4.67, 14.59], [6.06, 3.5, 16.53], [-2.02, 5.83, 18.47], [0.0, 4.67, 19.1], [-2.02, 5.83, 20.88], [0.0, 4.67, 21.52], [-2.02, 3.5, 23.45], [-2.02, 5.86, 25.33], [-0.06, 4.64, 26.18], [4.04, 2.33, 7.05], [6.06, 1.16, 7.62], [4.04, 0.0, 9.58], [4.04, 2.33, 11.54], [6.06, 1.17, 12.17], [4.04, 2.33, 13.95], [6.06, 1.17, 14.59], [4.04, 0.0, 16.53], [4.04, 2.33, 18.47], [6.06, 1.17, 19.1], [4.04, 2.33, 20.88], [6.06, 1.16, 21.52], [0.05, 6.97, 23.47], [4.02, 2.32, 25.33], [6.06, 1.23, 26.18], [2.02, 5.83, 7.05], [4.04, 4.66, 7.62], [2.02, 3.5, 9.58], [2.01, 5.83, 11.54], [4.04, 4.67, 12.17], [2.02, 5.83, 13.95], [4.04, 4.67, 14.59], [2.02, 3.5, 16.53], [2.02, 5.83, 18.47], [4.04, 4.67, 19.1], [2.02, 5.83, 20.88], [4.04, 4.67, 21.52], [2.02, 3.56, 23.47], [2.02, 5.84, 25.57], [4.11, 4.63, 26.2], [-0.67, 2.72, 39.03], [7.41, 1.17, 36.9], [-0.67, 2.72, 34.68], [-0.64, 1.15, 32.55], [-0.67, 2.72, 30.24], [7.34, 1.14, 28.16], [0.68, 5.06, 39.03], [0.68, 3.5, 36.9], [0.68, 5.05, 34.68], [0.7, 3.48, 32.55], [0.62, 5.05, 30.29], [0.66, 3.58, 28.16], [6.07, 0.39, 39.03], [2.02, 5.84, 36.9], [6.07, 0.39, 34.68], [2.05, 5.82, 32.55], [6.04, 0.44, 30.29], [2.01, 5.84, 28.4], [2.02, 2.72, 39.03], [2.02, 1.17, 36.9], [2.03, 2.72, 34.68], [2.05, 1.15, 32.53], [2.01, 2.7, 30.2], [2.03, 1.16, 27.98], [3.37, 5.06, 39.03], [3.37, 3.5, 36.9], [3.37, 5.05, 34.68], [3.39, 3.48, 32.55], [3.38, 5.05, 30.3], [3.38, 3.58, 28.15], [0.68, 0.39, 39.03], [4.72, 5.84, 36.9], [0.68, 0.39, 34.68], [-3.34, 5.83, 32.55], [0.69, 0.41, 30.2], [4.65, 5.78, 28.15], [4.72, 2.72, 39.03], [4.72, 1.17, 36.9], [4.72, 2.72, 34.68], [4.74, 1.15, 32.55], [4.68, 2.72, 30.23], [4.78, 1.15, 28.15], [-2.02, 5.06, 39.03], [6.06, 3.5, 36.9], [-2.02, 5.05, 34.68], [6.09, 3.48, 32.54], [-2.04, 5.09, 30.23], [-2.0, 3.49, 28.27], [3.37, 0.39, 39.03], [-0.67, 5.84, 36.9], [3.37, 0.39, 34.68], [-0.65, 5.82, 32.55], [3.33, 0.41, 30.2], [-0.63, 5.78, 28.15]], "largest_force_eV_per_A": 0.011}, "run_times": ["structure search with the learned potential PET-MAD and D3 (114 atoms): 155 s on 16 vCPUs (Intel Xeon).", "r²SCAN+rVV10 potentials and edges of a bulk crystal in our DFT code (5 atoms): 5 s on 16 vCPUs (AMD EPYC).", "HSE06 band edges of a bulk crystal in our DFT code (5 atoms): 8 s on 16 vCPUs (AMD EPYC).", "r²SCAN+rVV10 relaxation of a slab in our DFT code, 3 runs (54 to 114 atoms): 35 to 694 s each on 16 vCPUs (AMD EPYC, Intel Xeon).", "r²SCAN+rVV10 single point of a slab in our DFT code (114 atoms): 395 s on 60 vCPUs (Intel Xeon).", "r²SCAN+rVV10 single point of a slab in our DFT code, 2 runs (54 to 60 atoms): 147 to 150 s each on 16 vCPUs (Intel Xeon)."]}